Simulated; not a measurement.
{"material": "Pm-3m SmRh(110) on F-43m BeS(110)", "family": "metals on semiconductors and insulators", "design": {"substrate": "BeS", "film": "SmRh", "fit": 1}, "method": "One abrupt interface between two stoichiometric slabs in vacuum, at 0 K, with the film strained to the substrate. Indices are on the axes of each space group's standard setting. Each crystal was relaxed beforehand in r²SCAN+rVV10 in VASP. The learned potential PET-MAD ranked its faces and endings, and with D3 chose the arrangement, and but for magnetic metals and some other magnets set the film's thinning and inner displacements and each slab's far face, which DFT holds as they are. r²SCAN+rVV10 in our DFT code (PAW, 480 eV, dipole correction) relaxed up to 6 Å on each side of the interface, and the same atoms of each slab alone, for up to three pairs of endings. The values are those of the pair with the highest work of separation less the cost of its two cuts, which is the potential's less what the bare slabs gain in DFT. Band edges are those of the unstrained bulk crystals in HSE06, plus any spin–orbit shift from r²SCAN in VASP, lined up by the atoms' potentials in each slab's middle, and followed to the interface along any field there.", "check_against_measurements": {"summary": "The barriers were compared with published measurements on 249 pairs, whatever face was measured and with a pair's two barriers related by its measured gap, and were 0.45 eV off for electrons and 0.53 for holes (root mean square), with the largest misses on wide gaps. Their differences between two substrates under one metal beat predicting none, though for electrons only narrowly without the gaps of over 5 eV, but those between two metals on one substrate didn't: they were 0.44 eV off against 0.38, though 70% of those measured at 0.2 eV or more had the right sign. The works were compared with those of 62 pairs, mostly from liquid drops on ceramics or glass and then raised by 28% (the median by which the solid metals' calculated surface energies exceed their liquids' measured surface tensions), and were 0.76 J/m² too high on average, most of all on nitrides, SiC and diamond, and their differences were worse than predicting none (1.04 against 0.54 J/m²). The dipole is unchecked. Where two metals' barriers were calculated to differ by 0.65 eV or more, the measured difference was typically a third of that, so a ranking of metals is the calculation's, and may not hold in real contacts. The 25 electron barriers that were calculated at 0.6 eV or less, with 1.5 eV or more for holes, were 0.5 eV too low on average. About a fifth of the library was added after this comparison: most of its magnets, ordered alloys and semimetals, every crystal of over 24 atoms, and those with Pr, Nd or a noble gas. Eleven electron barriers with those metals, seven of them Cr's, were then 0.77 eV off, or 0.43 without Cr on BN, which was 2.2 eV too low. Three more were stopped unfinished.", "properties": {"electron barrier": {"bar": "missed, with an error in a change of substrate of 0.63 eV, against a bar of 0.40 and 1.31 for predicting no change", "least_change_taken_as_resolved": "0.65 eV"}, "hole barrier": {"bar": "missed, with an error in a change of substrate of 0.80 eV, against a bar of 0.40 and 1.71 for predicting no change", "least_change_taken_as_resolved": "0.8 eV"}}, "failed": {"a barrier's change between two metals on one substrate": "an error of 0.44 eV, against a bar of 0.40 and 0.38 for predicting no change", "work of separation": "an error in a change of 1.04 J/m², against a bar of 0.45 and 0.54 for predicting no change"}}, "warnings": ["The 4f electrons of Sm are held in the core, as for a trivalent atom, by pslibrary's PAW files with an added f projector that was set by agreement with VASP.", "Nothing tests how far the two crystals would react in time, or whether this interface could be grown. Other faces, endings or oxygen contents can give very different values."], "caution": "Some of these results are doubtful; see the notes after them.", "substrate": {"formula": "BeS", "space_group": "F-43m", "lattice_lengths_A": [4.865, 4.865, 4.865], "face": "(110)", "cells_in_the_ending": 1, "outer_planes_before_relaxing": "BeS, BeS at 1.7 Å", "on_the_relaxed_bare_face": "each element's outermost atom lies at a depth of 0.0 Å for S and 0.5 Å for Be", "hse06_gap_eV": 4.08, "r2scan_rvv10_gap_without_spin_orbit_coupling_eV": 3.53, "spin_orbit_coupling_included": false, "bare_ionisation_energy_eV": 7.18, "bare_electron_affinity_eV": 3.1}, "film": {"formula": "SmRh", "space_group": "Pm-3m", "lattice_lengths_A": [3.468, 3.468, 3.468], "face": "(110)", "cells_in_the_ending": 1, "outer_planes_before_relaxing": "SmRh, SmRh at 2.5 Å", "on_the_relaxed_bare_face": "each element's outermost atom lies at a depth of 0.0 Å for Sm and 0.3 Å for Rh", "note": "The lattice lengths are the unstrained crystal's, and the bare levels the strained film's.", "bare_work_function_eV": 3.47}, "fit": "1 cell of SmRh(110) on 1 of BeS(110), with [001] along [1-10], in 16.7 Å² and 32 atoms; the film is strained by −0.8% and −0.8% in the plane and +0.9% along its normal", "values": {"electron_barrier_eV": 0.97, "hole_barrier_eV": 3.1, "work_of_separation_J_per_m2": 1.62, "shortest_distance_across_A": 2.46, "interface_dipole_eV": -0.6}, "standard_errors": {}, "definitions": {"electron_barrier_eV": "The substrate's conduction edge less the Fermi level.", "hole_barrier_eV": "The Fermi level less the substrate's valence edge.", "work_of_separation_J_per_m2": "The energy to part the interface into two relaxed slabs, with the film still strained.", "shortest_distance_across_A": "The shortest distance between an atom of the substrate and one of the film.", "interface_dipole_eV": "How far joining raises the film's levels against the substrate's, from where a common vacuum level puts them."}, "search": ["the learned potential PET-MAD, with D3's dispersion, relaxed 32 placings, and has a work of separation of 2.02 J/m² for this one", "BeS ends, before relaxing and in one cell of its face, in BeS, BeS at 1.7 Å", "SmRh ends, before relaxing and in one cell of its face, in SmRh, SmRh at 2.5 Å", "the potential has no spin, and was given Y in place of Sm"], "other_endings": [], "bonding": "shortest distance across 2.46 Å (Rh–S, the film's atom first); contacts within 1.17 times their covalent radii and 0.7 Å of both atoms' shortest: Rh–S 6.0 per nm² at 2.46 Å, Rh–Be 12.0 per nm² at 2.54–2.55 Å, Sm–S 12.0 per nm² at 2.91 Å, Sm–Be 12.0 per nm² at 3.03–3.08 Å", "structure": {"cell_A": [[3.44, 0.0, 0.0], [0.0, 4.865, 0.0], [0.0, 0.0, 43.2]], "symbols": "Be S Be S Be S Be S Be S Be S Be S Be S Be S Be S Be S Sm Rh Sm Rh Sm Rh Sm Rh Sm Rh", "substrate_atoms": 22, "positions_from_the_learned_potential_A": [[3.44, 4.53, 7.75], [1.72, 3.59, 7.26], [1.72, 2.43, 9.01], [0.0, 1.22, 9.07], [0.0, 4.86, 10.8], [1.72, 3.64, 10.77], [1.72, 2.43, 12.49], [0.0, 1.22, 12.49], [0.0, 0.0, 14.21], [1.72, 3.65, 14.21], [1.72, 2.43, 15.93], [0.0, 1.22, 15.93], [0.0, 0.0, 17.65], [1.72, 3.65, 17.65], [1.72, 2.43, 19.37], [0.0, 1.22, 19.37], [3.44, 0.01, 21.06], [1.72, 3.67, 21.08], [1.72, 2.41, 22.7], [3.44, 1.24, 22.83], [0.0, 0.04, 24.57], [1.72, 3.66, 24.45], [3.43, 2.4, 35.94], [1.71, 4.83, 35.7], [3.44, 4.83, 33.51], [1.71, 2.4, 33.6], [3.43, 2.4, 31.15], [1.71, 4.83, 31.15], [3.44, 4.86, 28.81], [1.71, 2.41, 28.72], [3.44, 2.44, 26.37], [1.71, 0.17, 26.46]], "relaxed_positions_A": [[3.44, 4.53, 7.75], [1.72, 3.59, 7.26], [1.72, 2.43, 9.01], [0.0, 1.22, 9.07], [0.0, 4.86, 10.8], [1.72, 3.64, 10.77], [1.72, 2.43, 12.49], [0.0, 1.22, 12.49], [0.0, 0.0, 14.21], [1.72, 3.65, 14.21], [1.72, 2.43, 15.93], [0.0, 1.22, 15.93], [0.0, 0.0, 17.65], [1.72, 3.65, 17.65], [1.72, 2.43, 19.37], [0.0, 1.22, 19.37], [3.44, 0.0, 21.09], [1.72, 3.66, 21.06], [1.72, 2.42, 22.74], [3.44, 1.23, 22.83], [-0.0, 0.04, 24.58], [1.72, 3.66, 24.42], [3.44, 2.31, 36.15], [1.72, 4.74, 35.91], [3.44, 4.74, 33.72], [1.71, 2.31, 33.81], [3.43, 2.31, 31.36], [1.71, 4.74, 31.36], [3.44, 4.78, 28.93], [1.72, 2.34, 28.82], [3.44, 2.44, 26.43], [1.72, 0.19, 26.45]], "largest_force_eV_per_A": 0.024}, "notes_on_the_results": {"known_limit": "Against measurements of liquid metals on crystals with a gap, this method's works of separation did worse than predicting no change. They are those of ideal, clean faces, and can be many times the measured ones, above all on diamond, SiC and nitrides. Where our DFT code holds a lanthanide's 4f shell in the core, it uses pslibrary's PAW files with an added f projector. That projector was set by agreement with VASP, so a repeat in VASP isn't wholly independent. Our DFT code often warns that a k-mesh, which is shifted off Γ, lacks the crystal's symmetry. For 107 bulk crystals with that warning, the HSE06 gaps were within 0.1 eV of VASP's. Its effect on the slabs is untested. "}, "run_times": ["structure search with the learned potential PET-MAD and D3 (32 atoms): 98 s on 16 vCPUs (AMD EPYC).", "r²SCAN+rVV10 potentials and edges of a bulk crystal in our DFT code (2 atoms): 4 s on 16 vCPUs (AMD EPYC).", "HSE06 band edges of a bulk crystal in our DFT code (2 atoms): 6 s on 16 vCPUs (AMD EPYC).", "r²SCAN+rVV10 relaxation of a slab in our DFT code, 3 runs (10 to 32 atoms): 27 to 90 s each on 16 vCPUs (Intel Xeon).", "r²SCAN+rVV10 single point of a slab in our DFT code, 3 runs (10 to 32 atoms): 22 to 85 s each on 16 vCPUs (AMD EPYC, Intel Xeon)."]}